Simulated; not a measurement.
{"series": "Wet etching by H₂O₂ with NH₃, as an oxidant, with 3 further water molecules: SiH₂(OH) bound to a dopant", "what_changes": "the group that leaves", "about": "These values are gathered from the members' own records, and the series may have further members that aren't given here. A pair of members is compared in the methods that have both. The methods disagree on it if two put it in opposite orders, each by more than any stated margin, and it's otherwise too close to tell if one is within that margin. Signs are counted likewise. A percentage is null where the mean size is within the margin. Agreement between methods doesn't show that they're right.", "quantities": [{"quantity": "the free-energy barrier at 25 °C, in kJ/mol, as the largest rise from the separate reactants, their complex or an intermediate", "methods_and_checks": ["Each cluster is a free molecule, whose name gives the bond that breaks after a dash, or as atoms 1 and 2 of its SMILES, and one step's rate isn't a film's etch rate. The functionals' values are def2-TZVPD single points by PySCF 2.15.1, in SMD water unless another continuum is named, on B3LYP-D4's structures, which a learned potential proposed, and with B3LYP-D4's vibrations. Any CCSD(T) is Psi4 1.11's DLPNO, with MP2's correction to the basis limit and ωB97M-V's solvation. The separate reactants are the cluster alone, and the etchant with its waters, each at 1 mol/L but for water, which is pure. Every method's barrier is along the path whose top is the lowest found by ωB97M-V, though it may start from a minimum beside that path, and every method's highest free energy is on that same path, which needn't be the lowest by the other methods. These calculations missed their check against measurements. ωB97M-V's barriers are 13 kJ/mol (17%) off on average for molecules in water, and order 49 of 53 clearly different pairs rightly, but its differences are about as far off as the measured ones are large. Against films' etch rates it's 27 kJ/mol (30%) off for Si, Ge and their compounds, and 44 (54%) too low for metals' oxides. It orders only 24 of 35 clear pairs of films rightly, and wrongly makes nitride faster than silica in dilute HF, and Ge slower than Si in H₂O₂.", "In our oxidations by peroxides, ωB97M-V is on average 14 kJ/mol (about 12% of the barrier) above CCSD(T) at 100 highest saddles whose O–O is over 1.7 Å, by up to 49, but on average level with it at 292 shorter ones. So a barrier with a long O–O is probably too high, and its choice between two mechanisms with unlike O–O lengths is unreliable.", "The products' complex is the lowest oxidised form that was found, which may lie further steps beyond the last saddle.", "The etchant's parts start together, and the cost of bringing them together from a dilute bath is left out."], "members": [{"member": "SiH₂(OH)–SiH₃", "note": "Oxidation in several steps. Its zero leaves out the coming together of NH₃ and H₂O₂ from a dilute bath, whose free energy is +3 kJ/mol by ωB97M-V at 1 mol/L, from three waters round each.", "ωB97M-V": 51.1, "PBE0-D3(BJ)": 44.8, "r²SCAN-D4": 29.0, "LC-ωPBE-D3(BJ)": 71.2, "CCSD(T)": 50.6, "ωB97M-V in C-PCM": 54.9}, {"member": "SiH₂(OH)–BH₃⁻", "note": "Oxidation in one step. Its zero leaves out the coming together of NH₃ and H₂O₂ from a dilute bath, whose free energy is +3 kJ/mol by ωB97M-V at 1 mol/L, from three waters round each.", "ωB97M-V": 111.2, "PBE0-D3(BJ)": 100.5, "r²SCAN-D4": 62.2, "LC-ωPBE-D3(BJ)": 133.5, "CCSD(T)": 99.0, "ωB97M-V in C-PCM": 115.5}, {"member": "SiH₂(OH)–PH₂", "note": "Oxidation in several steps. Its zero leaves out the coming together of NH₃ and H₂O₂ from a dilute bath, whose free energy is +3 kJ/mol by ωB97M-V at 1 mol/L, from three waters round each.", "ωB97M-V": 55.0, "PBE0-D3(BJ)": 51.8, "r²SCAN-D4": 43.6, "LC-ωPBE-D3(BJ)": 73.5, "CCSD(T)": 55.8, "ωB97M-V in C-PCM": 56.4}, {"member": "SiH₂(OH)–AsH₂", "note": "Oxidation in several steps. Its zero leaves out the coming together of NH₃ and H₂O₂ from a dilute bath, whose free energy is +3 kJ/mol by ωB97M-V at 1 mol/L, from three waters round each.", "ωB97M-V": 57.7, "PBE0-D3(BJ)": 45.7, "r²SCAN-D4": 37.0, "LC-ωPBE-D3(BJ)": 76.1, "ωB97M-V in C-PCM": 57.7}, {"member": "SiH₂(OH)–SbH₂", "note": "Oxidation in several steps. Its zero leaves out the coming together of NH₃ and H₂O₂ from a dilute bath, whose free energy is +3 kJ/mol by ωB97M-V at 1 mol/L, from three waters round each.", "ωB97M-V": 48.4, "PBE0-D3(BJ)": 52.3, "r²SCAN-D4": 42.1, "LC-ωPBE-D3(BJ)": 50.5, "ωB97M-V in C-PCM": 58.6}], "agreement": {"margin": 4.0, "all methods": {"on_each_member's_sign": {"agree": 5, "disagree": 0}, "on_each_pair's_order": {"agree": 4, "disagree": 2, "too_close_to_tell": 4}}, "PBE0-D3(BJ) against ωB97M-V": {"on_each_member's_sign": {"agree": 5, "disagree": 0}, "on_each_pair's_order": {"agree": 4, "disagree": 1, "too_close_to_tell": 5}, "mean_difference": -5.66, "mean_absolute_difference_as_percent_of_the_mean_size": 11.2, "mean_absolute_difference_in_changes_between_members_as_percent_of_their_mean_size": 29.7}, "r²SCAN-D4 against ωB97M-V": {"on_each_member's_sign": {"agree": 5, "disagree": 0}, "on_each_pair's_order": {"agree": 5, "disagree": 1, "too_close_to_tell": 4}, "mean_difference": -21.9, "mean_absolute_difference_as_percent_of_the_mean_size": 33.9, "mean_absolute_difference_in_changes_between_members_as_percent_of_their_mean_size": 72.7}, "LC-ωPBE-D3(BJ) against ωB97M-V": {"on_each_member's_sign": {"agree": 5, "disagree": 0}, "on_each_pair's_order": {"agree": 7, "disagree": 0, "too_close_to_tell": 3}, "mean_difference": 16.3, "mean_absolute_difference_as_percent_of_the_mean_size": 25.2, "mean_absolute_difference_in_changes_between_members_as_percent_of_their_mean_size": 31.8}, "ωB97M-V in C-PCM against ωB97M-V": {"on_each_member's_sign": {"agree": 5, "disagree": 0}, "on_each_pair's_order": {"agree": 4, "disagree": 0, "too_close_to_tell": 6}, "mean_difference": 3.94, "mean_absolute_difference_as_percent_of_the_mean_size": 6.1, "mean_absolute_difference_in_changes_between_members_as_percent_of_their_mean_size": 17.6}, "CCSD(T) against ωB97M-V": {"on_each_member's_sign": {"agree": 3, "disagree": 0}, "on_each_pair's_order": {"agree": 2, "disagree": 0, "too_close_to_tell": 1}, "mean_difference": -3.97, "mean_absolute_difference_as_percent_of_the_mean_size": 6.2, "mean_absolute_difference_in_changes_between_members_as_percent_of_their_mean_size": 21.6}}}, {"quantity": "the path's highest free energy above the separate reactants at 25 °C, in kJ/mol", "methods_and_checks": ["Each cluster is a free molecule, whose name gives the bond that breaks after a dash, or as atoms 1 and 2 of its SMILES, and one step's rate isn't a film's etch rate. The functionals' values are def2-TZVPD single points by PySCF 2.15.1, in SMD water unless another continuum is named, on B3LYP-D4's structures, which a learned potential proposed, and with B3LYP-D4's vibrations. Any CCSD(T) is Psi4 1.11's DLPNO, with MP2's correction to the basis limit and ωB97M-V's solvation. The separate reactants are the cluster alone, and the etchant with its waters, each at 1 mol/L but for water, which is pure. Every method's barrier is along the path whose top is the lowest found by ωB97M-V, though it may start from a minimum beside that path, and every method's highest free energy is on that same path, which needn't be the lowest by the other methods. These calculations missed their check against measurements. ωB97M-V's barriers are 13 kJ/mol (17%) off on average for molecules in water, and order 49 of 53 clearly different pairs rightly, but its differences are about as far off as the measured ones are large. Against films' etch rates it's 27 kJ/mol (30%) off for Si, Ge and their compounds, and 44 (54%) too low for metals' oxides. It orders only 24 of 35 clear pairs of films rightly, and wrongly makes nitride faster than silica in dilute HF, and Ge slower than Si in H₂O₂.", "In our oxidations by peroxides, ωB97M-V is on average 14 kJ/mol (about 12% of the barrier) above CCSD(T) at 100 highest saddles whose O–O is over 1.7 Å, by up to 49, but on average level with it at 292 shorter ones. So a barrier with a long O–O is probably too high, and its choice between two mechanisms with unlike O–O lengths is unreliable.", "The products' complex is the lowest oxidised form that was found, which may lie further steps beyond the last saddle.", "The etchant's parts start together, and the cost of bringing them together from a dilute bath is left out."], "members": [{"member": "SiH₂(OH)–SiH₃", "ωB97M-V": 51.1, "PBE0-D3(BJ)": 44.8, "r²SCAN-D4": 29.0, "LC-ωPBE-D3(BJ)": 71.2, "CCSD(T)": 50.6, "ωB97M-V in C-PCM": 54.9}, {"member": "SiH₂(OH)–BH₃⁻", "ωB97M-V": 111.2, "PBE0-D3(BJ)": 100.5, "r²SCAN-D4": 62.2, "LC-ωPBE-D3(BJ)": 133.5, "CCSD(T)": 99.0, "ωB97M-V in C-PCM": 115.5}, {"member": "SiH₂(OH)–PH₂", "ωB97M-V": 55.0, "PBE0-D3(BJ)": 51.8, "r²SCAN-D4": 43.6, "LC-ωPBE-D3(BJ)": 73.5, "CCSD(T)": 55.8, "ωB97M-V in C-PCM": 56.4}, {"member": "SiH₂(OH)–AsH₂", "ωB97M-V": 57.7, "PBE0-D3(BJ)": 45.7, "r²SCAN-D4": 37.0, "LC-ωPBE-D3(BJ)": 76.1, "ωB97M-V in C-PCM": 57.7}, {"member": "SiH₂(OH)–SbH₂", "ωB97M-V": 48.4, "PBE0-D3(BJ)": 52.3, "r²SCAN-D4": 42.1, "LC-ωPBE-D3(BJ)": 50.5, "ωB97M-V in C-PCM": 58.6}], "agreement": {"margin": 4.0, "all methods": {"on_each_member's_sign": {"agree": 5, "disagree": 0}, "on_each_pair's_order": {"agree": 4, "disagree": 2, "too_close_to_tell": 4}}, "PBE0-D3(BJ) against ωB97M-V": {"on_each_member's_sign": {"agree": 5, "disagree": 0}, "on_each_pair's_order": {"agree": 4, "disagree": 1, "too_close_to_tell": 5}, "mean_difference": -5.66, "mean_absolute_difference_as_percent_of_the_mean_size": 11.2, "mean_absolute_difference_in_changes_between_members_as_percent_of_their_mean_size": 29.7}, "r²SCAN-D4 against ωB97M-V": {"on_each_member's_sign": {"agree": 5, "disagree": 0}, "on_each_pair's_order": {"agree": 5, "disagree": 1, "too_close_to_tell": 4}, "mean_difference": -21.9, "mean_absolute_difference_as_percent_of_the_mean_size": 33.9, "mean_absolute_difference_in_changes_between_members_as_percent_of_their_mean_size": 72.7}, "LC-ωPBE-D3(BJ) against ωB97M-V": {"on_each_member's_sign": {"agree": 5, "disagree": 0}, "on_each_pair's_order": {"agree": 7, "disagree": 0, "too_close_to_tell": 3}, "mean_difference": 16.3, "mean_absolute_difference_as_percent_of_the_mean_size": 25.2, "mean_absolute_difference_in_changes_between_members_as_percent_of_their_mean_size": 31.8}, "ωB97M-V in C-PCM against ωB97M-V": {"on_each_member's_sign": {"agree": 5, "disagree": 0}, "on_each_pair's_order": {"agree": 4, "disagree": 0, "too_close_to_tell": 6}, "mean_difference": 3.94, "mean_absolute_difference_as_percent_of_the_mean_size": 6.1, "mean_absolute_difference_in_changes_between_members_as_percent_of_their_mean_size": 17.6}, "CCSD(T) against ωB97M-V": {"on_each_member's_sign": {"agree": 3, "disagree": 0}, "on_each_pair's_order": {"agree": 2, "disagree": 0, "too_close_to_tell": 1}, "mean_difference": -3.97, "mean_absolute_difference_as_percent_of_the_mean_size": 6.2, "mean_absolute_difference_in_changes_between_members_as_percent_of_their_mean_size": 21.6}}}]}